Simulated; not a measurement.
{"property": "wetting of a surface by a metal: the energies of its first pseudomorphic layers", "metal": "Ti", "substrate": "bare MgO(100)", "series": ["Whole layers on bare MgO(100), by the metal", "Whole layers of Ti, by the substrate"], "slab": "The slab was cut from the bulk crystal, with 3 planes, of which the lowest is held. Its back is bare and relaxed. Its cell has 6 atoms.", "method": "Plane-wave PAW DFT, with a dipole correction, a 16×16 k-mesh shifted off Γ and 0.15 eV of Gaussian smearing, from which the energies are extrapolated to none. r²SCAN+rVV10 (cutoff 570 eV) chose the structures. PBEsol (510 eV) and rev-vdW-DF2 (510 eV) relaxed those again wherever they give a value, with no wider search. All are on r²SCAN+rVV10's lattice. In the DFT code each final energy had a search for lower electronic states with collinear spins, which doesn't try every magnetic order. There is no spin–orbit, zero-point or thermal term, and no vibrations were calculated. The free atom is in each method's lowest state, which needn't be the real atom's.", "search": "Each layer has one atom in the face's smallest cell. It was relaxed from several symmetric places on each of the lowest stacks so far. Each method then relaxed the best again from a shifted start with no symmetry, while the other places may be saddles. The face's smallest cell allows nothing with a longer period, such as a slightly denser or looser layer, a dislocation, a ripple, or an alloy or antiferromagnetic order within a layer, any of which could lie lower. The clean face is unreconstructed too, which favours wetting where the real one reconstructs.", "definitions": "A layer's energy is the best stack's with it less the best without it, for each atom, over the unstrained bulk metal. If the first is negative, a whole layer is lower than large islands on this bare surface, so the metal wets it in equilibrium. If it's positive, this pseudomorphic layer alone doesn't wet.", "known_errors": "This method missed our own mark against measurements. In r²SCAN+rVV10 the first layer's sign gave the observed growth in 29 of 35 pairs, and wrongly said 'wets' in 1 and 'does not wet' in 5, while guessing that metals alone are wetted gets 29. Most of the latter misses are cobalt's. Real growth needn't be in equilibrium, and no nitride or carbide was among those pairs. On twelve of their own faces, metals' layers, which should be zero, were within 0.04 eV of it (about 1% of their cohesive energies). The smallest cell can hold a layer that isn't stable. ", "layers'_energies_over_the_bulk_metal_eV": {"layer 1": {"r²SCAN+rVV10": 1.16, "PBEsol": 1.41, "rev-vdW-DF2": 1.39}, "layer 2": {"r²SCAN+rVV10": -0.2, "PBEsol": -0.45, "rev-vdW-DF2": -0.42}, "layer 3": {"r²SCAN+rVV10": 0.06, "PBEsol": 0.04, "rev-vdW-DF2": 0.05}}, "agreement_on_the_sign": {"layer 1": "all 3 methods agree", "layer 2": "all 3 methods agree", "layer 3": "too close to tell, as a value is within 0.04 eV of zero"}, "first_layer's_change_of_the_surface_energy_J_per_m2": {"r²SCAN+rVV10": 2.12, "PBEsol": 2.57, "rev-vdW-DF2": 2.53}, "first_layer's_binding_against_free_atoms_eV": {"r²SCAN+rVV10": 3.71, "PBEsol": 4.41, "rev-vdW-DF2": 4.0}, "free_atom's_unpaired_electrons": {"r²SCAN+rVV10": 4.0, "PBEsol": 4.0, "rev-vdW-DF2": 3.5}, "bulk_metal_cohesive_energy_eV": {"r²SCAN+rVV10": 4.88, "PBEsol": 5.82, "rev-vdW-DF2": 5.38}, "in_r²SCAN+rVV10": {"surface_cell_ang": [[2.966, 0.0], [0.0, 2.966]], "bulk_metal": "hcp, with a = 2.928 Å and c = 4.625 Å", "principal_strains_of_the_layers_percent": {"against fcc (100) at the same volume per atom": [2.4, 2.4]}, "clean_slab": {"highest_filled_and_lowest_empty_level_on_the_mesh_from_the_vacuum_eV": [-5.48, -1.31]}, "with 1 layer": {"neighbours_beneath_from_the_first_layer_up": ["1 O at 2.15 Å, and straight above O at a depth of 2.15 Å"], "top_layer's_other_places_over_this_one_eV": {"1 Mg at 4.04 Å and 4 O at 4.52 Å, and straight above Mg at a depth of 4.04 Å": 1.26}, "Hirshfeld_moments_from_the_first_layer_up_muB": [1.91], "top_layer's_d_band_centre_within_-10_to_8_eV_of_the_Fermi_level_eV": 1.05, "work_function_eV": 3.93, "atoms_ang": ["O 0.000 0.000 2.000", "Mg 1.483 1.483 2.040", "Mg 0.000 0.000 4.114", "O 1.483 1.483 4.126", "Mg 1.483 1.483 6.238", "O 0.000 0.000 6.208", "Ti 0.000 0.000 8.355"]}, "with 2 layers": {"neighbours_beneath_from_the_first_layer_up": ["1 O at 2.20 Å, and straight above O at a depth of 2.20 Å", "4 Ti at 2.73 Å, and straight above Mg at a depth of 3.95 Å"], "Hirshfeld_moments_from_the_first_layer_up_muB": [0.35, -0.57], "top_layer's_d_band_centre_within_-10_to_8_eV_of_the_Fermi_level_eV": 0.78, "work_function_eV": 3.92, "atoms_ang": ["O 0.000 0.000 2.000", "Mg 1.483 1.483 2.040", "Mg 0.000 0.000 4.103", "O 1.483 1.483 4.140", "Mg 1.483 1.483 6.224", "O 0.000 0.000 6.226", "Ti 0.000 0.000 8.428", "Ti 1.483 1.483 10.174"]}, "with 3 layers": {"neighbours_beneath_from_the_first_layer_up": ["1 O at 2.18 Å, and straight above O at a depth of 2.18 Å", "4 Ti at 2.79 Å, and straight above Mg at a depth of 4.00 Å", "4 Ti at 2.80 Å, and straight above Ti at a depth of 3.69 Å"], "Hirshfeld_moments_from_the_first_layer_up_muB": [0.24, -0.06, 0.93], "top_layer's_d_band_centre_within_-10_to_8_eV_of_the_Fermi_level_eV": 1.22, "work_function_eV": 4.08, "atoms_ang": ["O 0.000 0.000 2.000", "Mg 1.483 1.483 2.040", "Mg 0.000 0.000 4.110", "O 1.483 1.483 4.132", "Mg 1.483 1.483 6.231", "O 0.000 0.000 6.217", "Ti 0.000 0.000 8.400", "Ti 1.483 1.483 10.236", "Ti 2.966 2.966 12.088"]}}, "run_times": ["r²SCAN+rVV10 relaxation of a clean slab (6 atoms): 30 s on 16 vCPUs (AMD EPYC).", "r²SCAN+rVV10 relaxation of whole layers, with the search for lower states, in the DFT code, 7 runs (7 to 9 atoms): 87 to 288 s each on 8 vCPUs (AMD EPYC).", "r²SCAN+rVV10 relaxation of whole layers from a shifted start, with no symmetry, in the DFT code, 7 runs (7 to 9 atoms): 51 to 190 s each on 8 vCPUs (AMD EPYC).", "PBEsol relaxation of a clean slab (6 atoms): 5 s on 16 vCPUs (AMD EPYC).", "PBEsol relaxation of whole layers, with the search for lower states, in the DFT code, 3 runs (7 to 9 atoms): 24 to 54 s each on 8 vCPUs (AMD EPYC).", "PBEsol relaxation of whole layers from a shifted start, with no symmetry, in the DFT code, 3 runs (7 to 9 atoms): 30 to 70 s each on 8 vCPUs (AMD EPYC).", "rev-vdW-DF2 relaxation of a clean slab (6 atoms): 7 s on 16 vCPUs (AMD EPYC).", "rev-vdW-DF2 relaxation of whole layers, with the search for lower states, in the DFT code, 3 runs (7 to 9 atoms): 41 to 58 s each on 8 vCPUs (AMD EPYC).", "rev-vdW-DF2 relaxation of whole layers from a shifted start, with no symmetry, in the DFT code, 3 runs (7 to 9 atoms): 28 to 86 s each on 8 vCPUs (AMD EPYC).", "r²SCAN+rVV10 single point of a clean slab, with the search for lower states, in the DFT code (6 atoms): 23 s on 16 vCPUs (AMD EPYC).", "r²SCAN+rVV10 states of a free atom in the DFT code (1 atoms): 54 s on 8 vCPUs (AMD EPYC).", "r²SCAN+rVV10 relaxation of a bulk metal in the DFT code (2 atoms): 18 s on 8 vCPUs (AMD EPYC).", "PBEsol single point of a clean slab, with the search for lower states, in the DFT code (6 atoms): 16 s on 16 vCPUs (AMD EPYC).", "PBEsol states of a free atom in the DFT code (1 atoms): 69 s on 8 vCPUs (AMD EPYC).", "PBEsol relaxation of a bulk metal in the DFT code (2 atoms): 9 s on 8 vCPUs (AMD EPYC).", "rev-vdW-DF2 single point of a clean slab, with the search for lower states, in the DFT code (6 atoms): 17 s on 16 vCPUs (AMD EPYC).", "rev-vdW-DF2 states of a free atom in the DFT code (1 atoms): 124 s on 8 vCPUs (AMD EPYC).", "rev-vdW-DF2 relaxation of a bulk metal in the DFT code (2 atoms): 12 s on 8 vCPUs (AMD EPYC)."]}